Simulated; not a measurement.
{"formula": "Pa2N3Cl", "space_group": "C2/m", "property": "phonon spectrum", "method": {"name": "harmonic phonons by finite displacements in r²SCAN+rVV10", "program": "The DFT code for the forces and phonopy 4.13 for the interpolation, with our own scripts for the force constants and sums", "known_error": "In our tests of r²SCAN on insulators without moments, the highest optical frequency at Γ, without any longitudinal shift, was typically 1.3% from the measured one (91 crystals) and the entropy at 298 K 1.2% (62), with nine in ten within about 6 and 4%, but one soft polar mode was 30% too low."}, "notes": ["The force constants are from frozen waves at 6 distinct wavevectors, on a superlattice that is at least 7 Å across.", "The LO–TO splitting is from Born charges and ε∞ found by perturbation theory with r²SCAN.", "The optical frequencies at Γ are without the shift of the longitudinal modes.", "On a superlattice under 10 Å across the displacements may be off by 5% or more, since it has few of the long waves on which they rest.", "The sums over the modes are given whether or not the crystal survives to each temperature, and leave out anharmonicity and thermal expansion.", "An instability between the calculated wavevectors could be missed, as could a weak one to a uniform strain.", "The Debye temperature is that of a Debye spectrum with the same mean frequency, and can lie far from the usual one, which rests on the sound waves.", "The dispersion's lines are in the reciprocal axes of the conventional cell, and run from Γ up to the wave that doubles the primitive cell. A point with * is interpolated, which is least sure for the lowest branches, and can make a real mode imaginary. At ζ = 0 the longitudinal modes have their shift for that direction. On a superlattice under 10 Å across, a low mode with * can be off by half or more, as one was in our test of HfVGe.", "Wavevectors q are in the reciprocal axes of the conventional cell.", "The vibrations are calculated without spin–orbit coupling, which can shift them with such heavy atoms.", "The remaining notes are on the crystal's structure and ground state.", "Few compounds of Pa have been made, so a missing competing phase is likelier than usual.", "The gap in r²SCAN+rVV10 is typically 20 to 30% too narrow, by our tests."], "caution": "The crystal's structure or ground state is in some doubt; see the notes after the results.", "values": {"has_imaginary_modes": false, "highest_frequency_cm-1": 768, "optical_frequencies_at_gamma_cm-1": [81, 90, 100, 108, 122, 128, 128, 150, 153, 155, 164, 188, 198, 202, 206, 227, 325, 333, 338, 364, 380, 384, 393, 424, 440, 510, 512, 553, 556, 599, 652, 659, 686], "highest_longitudinal_frequency_at_gamma_cm-1": 704, "frequencies_at_zone_boundary_cm-1": {"q = (1, 0, 0)": [19, 26, 35, 78, 85, 108, 108, 121, 122, 133, 147, 150, 152, 160, 190, 205, 206, 219, 242, 325, 333, 343, 363, 380, 391, 393, 427, 447, 512, 516, 553, 556, 643, 652, 661, 685], "q = (0, 0, 1/2)": [48, 52, 62, 76, 104, 105, 111, 119, 133, 138, 152, 153, 158, 159, 173, 176, 208, 215, 221, 300, 323, 365, 379, 389, 393, 405, 448, 458, 533, 549, 556, 610, 635, 652, 662, 694], "q = (1, 0, 1/2)": [54, 55, 63, 76, 99, 105, 106, 115, 133, 147, 152, 155, 157, 160, 172, 180, 192, 215, 230, 303, 323, 359, 380, 390, 392, 404, 450, 452, 533, 549, 556, 600, 641, 652, 676, 677], "q = (1/2, 1/2, 0)": [89, 90, 105, 109, 114, 116, 127, 152, 157, 158, 164, 166, 171, 172, 189, 208, 212, 216, 288, 289, 332, 334, 355, 356, 386, 388, 452, 453, 474, 474, 531, 531, 657, 663, 767, 768], "q = (1/2, 1/2, 1/2)": [94, 97, 105, 106, 109, 110, 128, 128, 138, 142, 163, 164, 183, 186, 195, 204, 206, 222, 300, 300, 333, 334, 350, 350, 396, 397, 449, 449, 472, 472, 535, 536, 655, 659, 765, 766]}, "dispersion_cm-1": {"(ζ, 0, 0)": {"ζ = 0": [0, 0, 0, 81, 90, 100, 108, 122, 128, 130, 150, 153, 155, 164, 191, 198, 206, 227, 233, 325, 333, 342, 366, 380, 393, 399, 424, 440, 512, 517, 553, 556, 643, 652, 659, 687], "ζ = 1/2*": [14, 18, 24, 80, 87, 104, 108, 122, 124, 132, 149, 150, 159, 159, 190, 202, 206, 222, 238, 325, 333, 343, 364, 380, 393, 394, 426, 444, 512, 517, 553, 556, 643, 652, 660, 686], "ζ = 1": [19, 26, 35, 78, 85, 108, 108, 121, 122, 133, 147, 150, 152, 160, 190, 205, 206, 219, 242, 325, 333, 343, 363, 380, 391, 393, 427, 447, 512, 516, 553, 556, 643, 652, 661, 685]}, "(0, ζ, 0)": {"ζ = 0": [0, 0, 0, 81, 90, 100, 114, 122, 128, 128, 150, 153, 162, 164, 188, 198, 202, 224, 227, 325, 333, 338, 364, 384, 393, 424, 440, 510, 512, 521, 553, 599, 652, 659, 677, 686], "ζ = 1/2*": [88, 91, 105, 110, 114, 115, 127, 152, 156, 160, 162, 167, 171, 172, 189, 208, 212, 216, 288, 289, 332, 335, 355, 356, 386, 388, 452, 453, 474, 474, 531, 531, 657, 663, 767, 768], "ζ = 1": [19, 26, 35, 78, 85, 108, 108, 121, 122, 133, 147, 150, 152, 160, 190, 205, 206, 219, 242, 325, 333, 343, 363, 380, 391, 393, 427, 447, 512, 516, 553, 556, 643, 652, 661, 685]}, "(0, 0, ζ)": {"ζ = 0": [0, 0, 0, 81, 90, 105, 108, 122, 128, 131, 150, 153, 155, 164, 189, 198, 202, 206, 227, 325, 333, 364, 373, 380, 393, 424, 440, 503, 512, 553, 556, 599, 607, 652, 659, 704], "ζ = 1/4*": [26, 31, 64, 80, 87, 106, 112, 117, 131, 133, 149, 153, 157, 163, 181, 189, 207, 210, 224, 310, 324, 369, 380, 383, 393, 418, 434, 482, 526, 551, 556, 609, 617, 652, 662, 699], "ζ = 1/2": [48, 52, 62, 76, 104, 105, 111, 119, 133, 138, 152, 153, 158, 159, 173, 176, 208, 215, 221, 300, 323, 365, 379, 389, 393, 405, 448, 458, 533, 549, 556, 610, 635, 652, 662, 694]}}, "density_of_states": {"bin_width_cm-1": 40, "percent_of_modes": [1, 4, 13, 14, 12, 6, 1, 5, 7, 5, 5, 5, 2, 5, 2, 2, 5, 2, 2, 1]}, "mean_frequency_cm-1": 307, "mean_frequency_by_element_cm-1": {"Pa": 141, "N": 465, "Cl": 166}, "debye_temperature_of_the_mean_frequency_K": 589, "widest_gap_cm-1": 0, "zero_point_energy_meV_per_atom": 57.1, "vibrational_free_energy_meV_per_atom": {"50 K": 57, "100 K": 54, "200 K": 42, "298 K": 22, "600 K": -79, "1000 K": -269}, "vibrational_entropy_J_per_K_mol_atoms": {"50 K": 2.1, "100 K": 7.0, "200 K": 16.4, "298 K": 23.8, "600 K": 39.2, "1000 K": 51.5}, "isochoric_heat_capacity_J_per_K_mol_atoms": {"50 K": 4.4, "100 K": 10.1, "200 K": 16.8, "298 K": 20.2, "600 K": 23.5, "1000 K": 24.4}, "isochoric_specific_heat_at_298_K_J_per_g_K": 0.224, "mean_on_site_force_constant_N_per_m": {"Pa": 357, "N": 198, "Cl": 62}, "rms_displacement_along_one_axis_at_298_K_Å": {"Pa": 0.067, "N": 0.083, "Cl": 0.104}, "rms_displacement_along_one_axis_at_0_K_Å": {"Pa": 0.026, "N": 0.056, "Cl": 0.056}, "rms_displacement_by_axis_at_298_K_Å": {"Pa": {"a": 0.079, "b": 0.058, "c": 0.061}, "N": {"a": 0.091, "b": 0.081, "c": 0.077}, "Cl": {"a": 0.097, "b": 0.104, "c": 0.11}}}, "structure": {"cell": {"a": 16.311, "b": 3.851, "c": 6.604, "beta": 92.27}, "sites": [["Pa", "4i", 0.159, 0, 0.4258], ["Pa", "4i", 0.3393, 0, 0.114], ["N", "4i", 0.12, 0, 0.7372], ["N", "4i", 0.2014, 0, 0.1042], ["N", "4i", 0.3009, 0, 0.4491], ["Cl", "4i", 0.4542, 0, 0.7671]], "relaxed_in": "r²SCAN+rVV10", "starting_structure": "a guess, made by putting other elements into another crystal's structure, and relaxing or resizing it with learned potentials"}, "ground_state": {"method": "r²SCAN+rVV10", "program": "dft", "energy_above_hull_meV_per_atom": 0, "magnetic_order": "none"}, "notes_on_the_results": {"notes": ["The zone's boundary is listed only where a wave doubles the cell. The softest mode there has 90% of its kinetic energy on Pa, and moves the atoms mostly along c.", "The spectrum has no gap wider than 6 cm⁻¹.", "The remaining notes are on the crystal's structure and ground state.", "The crystal's strongest bonds, judged by their lengths, formed layers before its relaxation, and now form a three-dimensional network."]}, "run_times": {"this_property": ["r²SCAN+rVV10 single point, 97 runs: from 9 s (12 atoms, 128 k-points) to 72 s (24 atoms, 64 k-points) on 16 vCPUs (Intel Xeon), summing to 59 min.", "r²SCAN DFPT permittivity and Born charges with their ground state (12 atoms, 80 k-points, 80-point k-mesh for the field's response in a reduced basis, 480-point k-mesh for the sum of the electric susceptibility): 4.0 min on 16 vCPUs (Intel Xeon).", "phonopy, phonon spectrum and thermal properties from given force constants (12 atoms): 5 s on 4 vCPUs (AMD EPYC).", "phonopy, phonon density of states from given force constants (12 atoms): 3 s on 4 vCPUs (AMD EPYC).", "phonopy, phonon dispersion from given force constants (12 atoms): 3 s on 4 vCPUs (AMD EPYC).", "Together these used 17 vCPU-hours."]}}